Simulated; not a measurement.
{"property": "how strain changes a point defect's energies", "host": "β-Si3N4", "formula": "Si3N4", "defect": "Al on a site of Si paired with C on a site of Si", "symbol": "Al_Si–C_Si", "method": "Plane-wave PAW DFT, in a supercell of 168 sites with one k-point away from Γ, Gaussian smearing of 0.01 eV and no symmetry, at 0 K and without vibrations, dispersion or spin–orbit coupling. Each charge starts from its own lowest site, structure and spin, which a search of many sites, rebonded shapes and random moves had found in r²SCAN and HSE06, without strain and with an older build. HSE06 relaxed the atoms to 0.005 eV/Å without strain, and to 0.01 at each strain of the series. DD-r²SCAN and r²SCAN each moved the atoms again, without strain. Each method has its own lattice and elastic constants, and its cutoff's middle is 510 eV in HSE06, 570 eV in DD-r²SCAN and 570 eV in r²SCAN. DD-r²SCAN is a dielectric-dependent global hybrid on r²SCAN, whose 24.8% of exact exchange is the inverse of r²SCAN's optical permittivity. Each relaxed cell was searched for lower electronic states, with an open shell's net spin held. A strained one starts from the unstrained structure and magnetic order, so another form may come lower under strain. Dipoles come from the stress less the perfect supercell's, averaged over the defect's own symmetry. Charged formation energies have Kumagai and Oba's correction, with r²SCAN's static permittivity and its slope in the strain. Their dipoles take the band edge's own slope, in place of the program's estimated offset.", "known_error": "Against measurements, and as a share of their mean size, HSE06 missed the volumes of 12 dopants in Si, Ge, GaAs and diamond by 20% on average, the pressure shifts of 16 levels in Si, Ge, GaAs and InP by 19%, and the traceless dipoles of 6 defects in Si and diamond by 26%, with every clear sign right. Most of those levels' shifts are largely the band's own. No other host was checked, and so no oxide or nitride.", "definitions": "Strain and stress are positive in tension. The conventional cell's a lies along x and its b in the plane of x and y, and tensors are listed as xx, yy, zz, yz, xz and xy. The elastic dipole is minus the formation energy's slope in the strain, with the atoms' chemical potentials fixed. The relaxation volume is that energy's slope in the pressure, where 1 Å³ is 6.24 meV/GPa. It's the crystal's change of volume at a fixed number of sites. An atom's listed neighbours are only its nearest, and may leave out bonds that are over about a tenth longer. A charged defect's values depend on where its electrons go, and have the Fermi level tied to the valence band's top unless they name the conduction band. Where a strain splits either edge, dipoles and slopes take its mean, while the series takes the highest valence state and the lowest conduction one. Under biaxial strain the crystal is a film on the named plane with a free face, and under uniaxial stress a bar along the named direction with free sides, both by linear elasticity. Slopes are for the printed orientation under each equivalent plane or direction. The series takes at each sign the one that lowers the energy most, as if the defect could turn. Each charge is oriented and turned by itself, so the difference of two charges' printed slopes needn't be a level's. The values hold only for the printed form and its copies under the host's symmetry. Any form on an unlike site or along an unlike bond wasn't strained, though it can lie close in energy and have slopes of the other sign.", "notes": ["At the charge -2: In the search this pair lay above its separated parts at every Fermi level, so it isn't bound, and would last only while they can't move.", "By the search it can also take the charge -3 and +1, at which it wasn't strained.", "All the methods share a supercell and k-point that needn't have the host's symmetry. Where an unpaired electron has nearly equal orbitals to choose from, that can pick one or turn the dipole."], "host_crystal": {"space_group": "P6_3/m", "a_b_c_Å": {"HSE06": [7.598, 7.598, 2.903], "DD-r²SCAN": [7.566, 7.566, 2.892], "r²SCAN": [7.605, 7.605, 2.906]}, "volume_per_atom_Å3": {"HSE06": 10.36, "DD-r²SCAN": 10.24, "r²SCAN": 10.4}, "bulk_modulus_GPa": {"HSE06": 257, "DD-r²SCAN": 269, "r²SCAN": 254}, "elastic_constants_in_HSE06_GPa": {"C11": 439, "C12": 199, "C13": 116, "C33": 571, "C44": 109, "C66": 120}, "band_gap_eV": {"HSE06": 5.78, "DD-r²SCAN": 7.01, "r²SCAN": 4.99}, "gap_under_pressure_meV_per_GPa": {"HSE06": 13.8, "DD-r²SCAN": 14.1, "r²SCAN": 14.4}, "dipole_to_add_per_unit_charge_for_the_conduction_band_in_HSE06_eV": [-4.3, -4.3, 21.1, 0.0, 0.0, 0.0]}, "states": [{"charge": 0, "net_spin_μB": 1, "structure_in_HSE06": {"point_group_within_0.04_Å": "1", "in_words": "One Al has 4 N at 1.81 to 1.93 Å, and lies on a site of Si, which in the perfect crystal has 4 neighbours at a mean 1.73 Å. One C has 3 N at 1.35 to 1.41 Å, and lies 0.73 Å from a site of Si, which in the perfect crystal has 4 neighbours at a mean 1.73 Å. The host's other largest moves are N by 0.44 Å and N by 0.32 Å. The largest moments, in μB, are 0.65 on N and 0.11 on N.", "nearest_atoms_Å": ["Al 0.01 -0.35 1.41", "C -0.01 0.35 -1.41", "N 0.68 0.37 -0.25", "N -1.39 0.44 -1.39", "N 0.66 0.34 -2.65", "N -1.64 0.37 1.54", "N -0.20 -2.17 1.37", "N 0.86 0.12 2.99", "N -0.22 -2.21 -1.33"]}, "Bader_charges_and_volumes_in_HSE06": "Al +2.51 e and 3.7 Å³; C +1.49 e and 4.7 Å³; the perfect host's N -2.39 e and 15.7 Å³; the perfect host's Si +3.19 e and 3.2 Å³", "elastic_dipole_eV": {"HSE06": [-2.6, 12.3, -12.0, -1.1, -0.2, 1.7], "DD-r²SCAN": [-2.7, 12.6, -11.9, -1.1, -0.2, 1.9], "r²SCAN": [-2.4, 12.2, -12.0, -1.1, -0.3, 1.8]}, "relaxation_volume_Å3": {"HSE06": -0.2, "DD-r²SCAN": -0.2, "r²SCAN": -0.2}, "slopes_of_the_formation_energy": {"meV_per_%_of_biaxial_strain": {"(0 0 1)": {"HSE06": -146, "DD-r²SCAN": -147, "r²SCAN": -146}}, "meV_per_%_of_strain_under_uniaxial_stress": {"[1 0 0]": {"HSE06": 64, "DD-r²SCAN": 66, "r²SCAN": 62}, "[1 1 0]": {"HSE06": -115, "DD-r²SCAN": -120, "r²SCAN": -116}, "[0 1 0]": {"HSE06": -75, "DD-r²SCAN": -74, "r²SCAN": -72}}}}, {"charge": -1, "net_spin_μB": 0, "structure_in_HSE06": {"point_group_within_0.1_Å": "m", "in_words": "One Al has 4 N at 1.83 to 1.86 Å, and lies on a site of Si, which in the perfect crystal has 4 neighbours at a mean 1.73 Å. One C has 4 N at 1.45 to 1.56 Å, and lies on a site of Si, which in the perfect crystal has 4 neighbours at a mean 1.73 Å.", "nearest_atoms_Å": ["Al -1.42 0.20 0.00", "C 1.42 -0.21 0.00", "N 0.11 -0.84 0.00", "N 2.19 -0.58 -1.28", "N 2.19 -0.58 1.28", "N 1.24 1.34 0.00", "N -1.55 1.17 -1.55", "N -1.55 1.17 1.55", "N -2.93 -0.89 0.00"]}, "Bader_charges_and_volumes_in_HSE06": "Al +2.51 e and 3.6 Å³; C +1.23 e and 4.2 Å³", "elastic_dipole_eV": {"HSE06": [-12.1, -9.7, -9.6, 0.0, 0.0, -0.2], "DD-r²SCAN": [-12.3, -9.7, -9.6, 0.0, 0.0, -0.2], "r²SCAN": [-11.4, -8.9, -8.8, 0.0, 0.0, -0.3]}, "relaxation_volume_Å3": {"HSE06": -6.6, "DD-r²SCAN": -6.3, "r²SCAN": -6.1}, "relaxation_volume_with_the_Fermi_level_at_the_conduction_band_Å3": {"HSE06": -8.8, "DD-r²SCAN": -8.6, "r²SCAN": -8.4}, "slopes_of_the_formation_energy": {"meV_per_%_of_biaxial_strain": {"(0 0 1)": {"HSE06": 179, "DD-r²SCAN": 181, "r²SCAN": 167}}, "meV_per_%_of_strain_under_uniaxial_stress": {"[1 0 0]": {"HSE06": 69, "DD-r²SCAN": 70, "r²SCAN": 66}, "[1 1 0]": {"HSE06": 46, "DD-r²SCAN": 46, "r²SCAN": 44}, "[0 1 0]": {"HSE06": 40, "DD-r²SCAN": 40, "r²SCAN": 35}}}}, {"charge": -2, "net_spin_μB": 1, "structure_in_HSE06": {"point_group_within_0.04_Å": "1", "in_words": "One C has 3 N at 1.42 to 1.46 Å, and lies 0.56 Å from a site of Si, which in the perfect crystal has 4 neighbours at a mean 1.73 Å. One Al has 4 N at 1.82 to 1.88 Å, and lies 0.20 Å from a site of Si, which in the perfect crystal has 4 neighbours at a mean 1.73 Å. The host's other largest moves are N by 0.31 Å. The largest moments, in μB, are 0.50 on C.", "nearest_atoms_Å": ["Al -0.03 -1.18 0.94", "C 0.03 1.19 -0.94", "N 0.01 -0.20 -0.67", "N 1.24 1.89 -0.60", "N -0.92 1.73 -1.90", "N -0.03 -0.33 2.55", "N 1.38 -2.41 0.95", "N -1.48 -2.36 0.97"]}, "Bader_charges_and_volumes_in_HSE06": "C +1.10 e and 5.3 Å³; Al +2.51 e and 3.7 Å³", "elastic_dipole_eV": {"HSE06": [-3.2, -4.0, 14.6, 1.5, -4.4, -3.1], "DD-r²SCAN": [-3.1, -4.0, 15.5, 1.5, -4.5, -3.2], "r²SCAN": [-2.8, -3.6, 14.8, 1.4, -4.4, -3.1]}, "relaxation_volume_Å3": {"HSE06": 1.3, "DD-r²SCAN": 1.4, "r²SCAN": 1.5}, "relaxation_volume_with_the_Fermi_level_at_the_conduction_band_Å3": {"HSE06": -3.2, "DD-r²SCAN": -3.1, "r²SCAN": -3.1}, "slopes_of_the_formation_energy": {"meV_per_%_of_biaxial_strain": {"(0 0 1)": {"HSE06": 132, "DD-r²SCAN": 134, "r²SCAN": 122}}, "meV_per_%_of_strain_under_uniaxial_stress": {"[1 0 0]": {"HSE06": 32, "DD-r²SCAN": 32, "r²SCAN": 29}, "[1 1 0]": {"HSE06": 80, "DD-r²SCAN": 81, "r²SCAN": 76}, "[0 1 0]": {"HSE06": 2, "DD-r²SCAN": 2, "r²SCAN": 0}}}}], "levels": [{"transition": "(0/-1)", "notes": ["These charges' lowest forms are different centres, on unlike sites, along unlike axes or with their parts exchanged. So this level and its shifts hold only if the defect can move from one to the other."], "above_the_valence_band_eV": {"HSE06": 1.32, "DD-r²SCAN": 1.93, "r²SCAN": 0.88}, "growth_of_its_distance_from_the_valence_band_meV_per_GPa": {"HSE06": -40, "DD-r²SCAN": -38, "r²SCAN": -37}, "growth_of_its_distance_from_the_conduction_band_meV_per_GPa": {"HSE06": 53, "DD-r²SCAN": 52, "r²SCAN": 51}}, {"transition": "(-1/-2)", "notes": ["These charges' lowest forms are different centres, on unlike sites, along unlike axes or with their parts exchanged. So this level and its shifts hold only if the defect can move from one to the other."], "above_the_valence_band_eV": {"HSE06": 4.63, "DD-r²SCAN": 5.12, "r²SCAN": 3.84}, "growth_of_its_distance_from_the_valence_band_meV_per_GPa": {"HSE06": 49, "DD-r²SCAN": 48, "r²SCAN": 48}, "growth_of_its_distance_from_the_conduction_band_meV_per_GPa": {"HSE06": -35, "DD-r²SCAN": -34, "r²SCAN": -33}}], "agreement_of_the_methods": "Each of the defect's volumes and slopes has 3 methods. Of the 19 that aren't close to zero, they agree on every sign, and their range is a median 6% of the largest size. They agree on the order of the charges' volumes.", "series_in_HSE06": {"hydrostatic_pressure": {"volume_change_%": [-1.5, 0.0, 1.5], "pressure_GPa": [3.96, 0.0, -3.74], "band_gap_eV": [5.837, 5.784, 5.731], "charge_0": {"change_in_formation_energy_meV": [-12, 0, -1], "mean_distance_from_Al_to_its_4_nearest_N_Å": [1.845, 1.857, 1.868], "mean_distance_from_C_to_its_3_nearest_N_Å": [1.376, 1.381, 1.385]}, "charge_-1": {"change_in_formation_energy_meV": [-163, 0, 153], "mean_distance_from_Al_to_its_4_nearest_N_Å": [1.834, 1.845, 1.855], "mean_distance_from_C_to_its_4_nearest_N_Å": [1.515, 1.523, 1.532]}, "charge_-2": {"change_in_formation_energy_meV": [25, 0, -36], "mean_distance_from_C_to_its_3_nearest_N_Å": [1.432, 1.438, 1.444], "mean_distance_from_Al_to_its_4_nearest_N_Å": [1.848, 1.859, 1.871]}, "(0/-1)_between_different_centres_above_the_valence_band_eV": [1.17, 1.321, 1.475], "(-1/-2)_between_different_centres_above_the_valence_band_eV": [4.814, 4.627, 4.438]}, "biaxial_strain_on_(0 0 1)": {"strain_%": [-2.0, -1.0, 0.0, 1.0, 2.0], "stress_GPa": [-12.24, -6.02, 0.0, 5.8, 11.34], "volume_change_per_unit_strain": 1.59, "band_gap_eV": [5.433, 5.61, 5.784, 5.918, 5.763], "rise_of_the_valence_top_beyond_its_mean_slope_meV": [2, 1, 0, 1, 4], "charge_0": {"change_in_formation_energy_meV": [221, 128, 0, -162, -357], "mean_distance_from_Al_to_its_4_nearest_N_Å": [1.838, 1.847, 1.857, 1.866, 1.877], "mean_distance_from_C_to_its_3_nearest_N_Å": [1.374, 1.377, 1.381, 1.384, 1.388]}, "charge_-1": {"change_in_formation_energy_meV": [-398, -190, 0, 169, 313], "mean_distance_from_Al_to_its_4_nearest_N_Å": [1.823, 1.833, 1.845, 1.856, 1.868], "mean_distance_from_C_to_its_4_nearest_N_Å": [1.506, 1.515, 1.523, 1.532, 1.542]}, "charge_-2": {"change_in_formation_energy_meV": [-317, -144, 0, 116, 203], "mean_distance_from_C_to_its_3_nearest_N_Å": [1.423, 1.43, 1.438, 1.446, 1.454], "mean_distance_from_Al_to_its_4_nearest_N_Å": [1.841, 1.85, 1.859, 1.869, 1.879]}, "(0/-1)_between_different_centres_above_the_valence_band_eV": [0.702, 1.003, 1.321, 1.653, 1.991], "(-1/-2)_between_different_centres_above_the_valence_band_eV": [4.708, 4.672, 4.627, 4.574, 4.517]}, "uniaxial_stress_along_[1 0 0]_unless_another_is_named": {"strain_%": [-1.0, 0.0, 1.0], "stress_GPa": [-3.38, 0.0, 3.43], "volume_change_per_unit_strain": 0.46, "band_gap_eV": [5.732, 5.784, 5.831], "charge_0": {"direction": ["[1 0 0]", null, "[1 1 0]"], "change_in_formation_energy_meV": [-64, 0, -122], "mean_distance_from_Al_to_its_4_nearest_N_Å": [1.855, 1.857, 1.861], "mean_distance_from_C_to_its_3_nearest_N_Å": [1.377, 1.381, 1.381]}, "charge_-1": {"direction": ["[1 0 0]", null, "[0 1 0]"], "change_in_formation_energy_meV": [-74, 0, 37], "mean_distance_from_Al_to_its_4_nearest_N_Å": [1.842, 1.845, 1.849], "mean_distance_from_C_to_its_4_nearest_N_Å": [1.522, 1.523, 1.527]}, "charge_-2": {"direction": ["[1 1 0]", null, "[0 1 0]"], "change_in_formation_energy_meV": [-83, 0, -5], "mean_distance_from_C_to_its_3_nearest_N_Å": [1.436, 1.438, 1.44], "mean_distance_from_Al_to_its_4_nearest_N_Å": [1.856, 1.859, 1.863]}, "(0/-1)_between_different_centres_above_the_valence_band_eV": [1.311, 1.321, 1.48], "(-1/-2)_between_different_centres_above_the_valence_band_eV": [4.618, 4.627, 4.585]}}, "run_times": ["HSE06 relaxation and search for lower states of the perfect supercell, in the DFT code (168 atoms): 25 s on one H200.", "HSE06 relaxation and search for lower states, in the DFT code, 3 runs (168 atoms): 24 to 25 s each on one H100.", "HSE06 relaxations and searches for lower states under strain of the perfect supercell, in the DFT code, 4 runs (168 atoms): 36 to 72 s each on one H200.", "HSE06 relaxations and searches for lower states under strain of the perfect supercell, in the DFT code (168 atoms): 38 s on one H100.", "HSE06 relaxations and searches for lower states under strain, in the DFT code, 3 runs (168 atoms): 139 to 143 s each on one H100.", "DD-r²SCAN relaxation and search for lower states of the perfect supercell, in the DFT code (168 atoms): 33 s on one H100.", "DD-r²SCAN relaxation and search for lower states, in the DFT code, 3 runs (168 atoms): 32 to 33 s each on one H100.", "r²SCAN relaxation and search for lower states of the perfect supercell, in the DFT code (168 atoms): 95 s on 8 vCPUs (AMD EPYC).", "r²SCAN relaxation and search for lower states, in the DFT code, 3 runs (168 atoms): 121 to 224 s each on 8 vCPUs (AMD EPYC 9755)."]}